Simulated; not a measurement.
{"material": "Fm-3m CoSi₂(110) on F-43m AlP(110)", "family": "metals on semiconductors and insulators", "design": {"substrate": "AlP", "film": "CoSi2", "fit": 1}, "method": "One abrupt interface between two stoichiometric slabs in vacuum, at 0 K, with the film strained to the substrate. Indices are on the axes of each space group's standard setting. Each crystal was relaxed beforehand in r²SCAN+rVV10 in VASP. The learned potential PET-MAD ranked its faces and endings, and with D3 chose the arrangement, and but for magnetic metals and some other magnets set the film's thinning and inner displacements and each slab's far face, which DFT holds as they are. r²SCAN+rVV10 in our DFT code (PAW, 480 eV, dipole correction) relaxed up to 6 Å on each side of the interface, and the same atoms of each slab alone, for up to three pairs of endings. The values are those of the pair with the highest work of separation less the cost of its two cuts, which is the potential's less what the bare slabs gain in DFT. Band edges are those of the unstrained bulk crystals in HSE06, plus any spin–orbit shift from r²SCAN in VASP, lined up by the atoms' potentials in each slab's middle, and followed to the interface along any field there.", "check_against_measurements": {"summary": "The barriers were compared with published measurements on 249 pairs, whatever face was measured and with a pair's two barriers related by its measured gap, and were 0.45 eV off for electrons and 0.53 for holes (root mean square), with the largest misses on wide gaps. Their differences between two substrates under one metal beat predicting none, though for electrons only narrowly without the gaps of over 5 eV, but those between two metals on one substrate didn't: they were 0.44 eV off against 0.38, though 70% of those measured at 0.2 eV or more had the right sign. The works were compared with those of 62 pairs, mostly from liquid drops on ceramics or glass and then raised by 28% (the median by which the solid metals' calculated surface energies exceed their liquids' measured surface tensions), and were 0.76 J/m² too high on average, most of all on nitrides, SiC and diamond, and their differences were worse than predicting none (1.04 against 0.54 J/m²). The dipole is unchecked. Where two metals' barriers were calculated to differ by 0.65 eV or more, the measured difference was typically a third of that, so a ranking of metals is the calculation's, and may not hold in real contacts. The 25 electron barriers that were calculated at 0.6 eV or less, with 1.5 eV or more for holes, were 0.5 eV too low on average. About a fifth of the library was added after this comparison: most of its magnets, ordered alloys and semimetals, every crystal of over 24 atoms, and those with Pr, Nd or a noble gas. Eleven electron barriers with those metals, seven of them Cr's, were then 0.77 eV off, or 0.43 without Cr on BN, which was 2.2 eV too low. Three more were stopped unfinished.", "properties": {"electron barrier": {"bar": "missed, with an error in a change of substrate of 0.63 eV, against a bar of 0.40 and 1.31 for predicting no change", "least_change_taken_as_resolved": "0.65 eV"}, "hole barrier": {"bar": "missed, with an error in a change of substrate of 0.80 eV, against a bar of 0.40 and 1.71 for predicting no change", "least_change_taken_as_resolved": "0.8 eV"}}, "failed": {"a barrier's change between two metals on one substrate": "an error of 0.44 eV, against a bar of 0.40 and 0.38 for predicting no change", "work of separation": "an error in a change of 1.04 J/m², against a bar of 0.45 and 0.54 for predicting no change"}}, "known_limit": "Against measurements of liquid metals on crystals with a gap, this method's works of separation did worse than predicting no change. They are those of ideal, clean faces, and can be many times the measured ones, above all on diamond, SiC and nitrides. Our DFT code often warns that a k-mesh, which is shifted off Γ, lacks the crystal's symmetry. For 107 bulk crystals with that warning, the HSE06 gaps were within 0.1 eV of VASP's. Its effect on the slabs is untested.", "warnings": ["Nothing tests whether the two crystals would react, or whether this interface could be grown. Other faces, endings or oxygen contents can give very different values."], "substrate": {"formula": "AlP", "space_group": "F-43m", "lattice_lengths_A": [5.464, 5.464, 5.464], "face": "(110)", "cells_in_the_ending": 1, "outer_planes_before_relaxing": "AlP, AlP at 1.9 Å", "hse06_gap_eV": 2.27, "r2scan_rvv10_gap_without_spin_orbit_coupling_eV": 1.86, "spin_orbit_coupling_included": false, "bare_ionisation_energy_eV": 6.28, "bare_electron_affinity_eV": 4.02}, "film": {"formula": "CoSi2", "space_group": "Fm-3m", "lattice_lengths_A": [5.308, 5.308, 5.308], "face": "(110)", "cells_in_the_ending": 1, "outer_planes_before_relaxing": "CoSi₂, CoSi₂ at 1.9 Å", "note": "The lattice lengths are the unstrained crystal's, and the bare levels the strained film's.", "bare_work_function_eV": 4.98}, "fit": "1 cell of CoSi₂(110) on 1 of AlP(110), with [1-10] along [1-10], in 21.1 Å² and 41 atoms; the film is strained by +2.9% and +2.9% in the plane and −3.0% along its normal", "values": {"electron_barrier_eV": 0.6, "hole_barrier_eV": 1.67, "work_of_separation_J_per_m2": 2.21, "shortest_distance_across_A": 2.29, "interface_dipole_eV": 0.37}, "standard_errors": {}, "definitions": {"electron_barrier_eV": "The substrate's conduction edge less the Fermi level.", "hole_barrier_eV": "The Fermi level less the substrate's valence edge.", "work_of_separation_J_per_m2": "The energy to part the interface into two relaxed slabs, with the film still strained.", "shortest_distance_across_A": "The shortest distance between an atom of the substrate and one of the film.", "interface_dipole_eV": "How far joining raises the film's levels against the substrate's, from where a common vacuum level puts them."}, "search": ["the learned potential PET-MAD, with D3's dispersion, relaxed 32 placings, and has a work of separation of 2.01 J/m² for this one", "AlP ends, before relaxing and in one cell of its face, in AlP, AlP at 1.9 Å", "CoSi₂ ends, before relaxing and in one cell of its face, in CoSi₂, CoSi₂ at 1.9 Å"], "other_endings": [], "bonding": "shortest distance across 2.29 Å (Si–P, the film's atom first); contacts within 1.17 times their covalent radii and 0.7 Å of both atoms' shortest: Si–P 4.7 per nm² at 2.29 Å, Co–Al 4.7 per nm² at 2.43 Å", "structure": {"cell_A": [[3.863, 0.0, 0.0], [0.0, 5.464, 0.0], [0.0, 0.0, 44.8]], "symbols": "Al P Al P Al P Al P Al P Al P Al P Al P Al P Al P Co Si Si Co Si Si Co Si Si Co Si Si Co Si Si Co Si Si Co Si Si", "substrate_atoms": 20, "positions_from_the_learned_potential_A": [[1.93, 2.33, 7.88], [3.86, 1.22, 7.27], [3.86, 0.0, 9.3], [1.93, 4.1, 9.39], [1.93, 2.72, 11.33], [0.0, 1.34, 11.29], [0.0, 0.0, 13.23], [1.93, 4.1, 13.23], [1.93, 2.73, 15.17], [0.0, 1.37, 15.17], [0.0, 0.0, 17.1], [1.93, 4.1, 17.1], [1.93, 2.73, 19.03], [0.0, 1.37, 19.03], [0.0, 0.0, 20.95], [1.93, 4.1, 20.96], [1.93, 2.71, 22.85], [0.0, 1.36, 22.88], [0.0, 0.12, 24.89], [1.93, 4.1, 24.77], [0.0, 1.74, 37.53], [1.93, 0.51, 37.5], [1.93, 2.97, 37.49], [1.93, 4.47, 35.8], [0.0, 3.16, 35.78], [0.0, 0.33, 35.78], [3.86, 1.74, 33.96], [1.93, 0.43, 33.95], [1.93, 3.05, 33.95], [1.93, 4.47, 32.15], [0.0, 3.16, 32.15], [0.0, 0.32, 32.15], [3.86, 1.74, 30.33], [1.93, 0.42, 30.36], [1.93, 3.04, 30.35], [1.93, 4.46, 28.52], [0.0, 3.17, 28.5], [0.0, 0.26, 28.6], [0.0, 1.6, 26.81], [1.93, 0.52, 26.85], [1.93, 2.99, 26.78]], "relaxed_positions_A": [[1.93, 2.33, 7.88], [3.86, 1.22, 7.27], [3.86, 0.0, 9.3], [1.93, 4.1, 9.39], [1.93, 2.72, 11.33], [0.0, 1.34, 11.29], [0.0, 0.0, 13.23], [1.93, 4.1, 13.23], [1.93, 2.73, 15.17], [0.0, 1.37, 15.17], [0.0, 0.0, 17.1], [1.93, 4.1, 17.1], [1.93, 2.73, 19.03], [0.0, 1.37, 19.03], [0.0, -0.01, 20.96], [1.93, 4.09, 20.96], [1.93, 2.69, 22.87], [0.0, 1.33, 22.9], [0.0, 0.08, 24.92], [1.93, 4.07, 24.79], [-0.0, 1.81, 37.6], [1.93, 0.58, 37.57], [1.93, 3.04, 37.57], [1.93, 4.54, 35.87], [0.0, 3.23, 35.86], [0.0, 0.39, 35.86], [3.86, 1.81, 34.04], [1.93, 0.5, 34.03], [1.93, 3.12, 34.03], [1.93, 4.54, 32.23], [0.0, 3.23, 32.23], [0.0, 0.39, 32.23], [3.86, 1.81, 30.38], [1.93, 0.47, 30.4], [1.93, 3.13, 30.39], [1.93, 4.53, 28.53], [0.0, 3.19, 28.53], [0.0, 0.36, 28.65], [0.0, 1.64, 26.78], [1.93, 0.55, 26.85], [1.93, 3.02, 26.83]], "largest_force_eV_per_A": 0.045}, "run_times": ["structure search with the learned potential PET-MAD and D3 (41 atoms): 168 s on 16 vCPUs (AMD EPYC).", "r²SCAN+rVV10 potentials and edges of a bulk crystal in our DFT code (2 atoms): 12 s on 16 vCPUs (AMD EPYC).", "HSE06 band edges of a bulk crystal in our DFT code (2 atoms): 4 s on 16 vCPUs (AMD EPYC).", "r²SCAN+rVV10 relaxation of a slab in our DFT code, 3 runs (20 to 41 atoms): 19 to 77 s each on 16 vCPUs (AMD EPYC, Intel Xeon).", "r²SCAN+rVV10 single point of a slab in our DFT code, 3 runs (20 to 41 atoms): 9 to 42 s each on 16 vCPUs (AMD EPYC)."]}